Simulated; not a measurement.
{"material": "Fm-3m ThO₂(111) on C2/m Y₂Si₂O₇(110)", "family": "junctions of semiconductors and insulators", "design": {"substrate": "Y2Si2O7", "film": "ThO2", "fit": 1}, "method": "One abrupt interface between two stoichiometric slabs in vacuum, at 0 K, with the film strained to the substrate. Indices are on the axes of each space group's standard setting. Each crystal was relaxed beforehand in r²SCAN+rVV10 in VASP. The learned potential PET-MAD ranked its faces and endings, and with D3 chose the arrangement, and but for magnetic metals and some other magnets set the film's thinning and inner displacements and each slab's far face, which DFT holds as they are. r²SCAN+rVV10 in our DFT code (PAW, 480 eV, dipole correction) relaxed up to 6 Å on each side of the interface, and the same atoms of each slab alone, for up to three pairs of endings. The values are those of the pair with the highest work of separation less the cost of its two cuts, which is the potential's less what the bare slabs gain in DFT. Band edges are those of the unstrained bulk crystals in HSE06, plus any spin–orbit shift from r²SCAN in VASP, lined up by the atoms' potentials in each slab's middle, and followed to the interface along any field there.", "check_against_measurements": {"summary": "The valence offsets were compared with published measurements on 103 pairs, whatever face was measured, and the conduction offsets on 40, many of them derived from measured gaps. They were 0.91 and 0.93 eV off (root mean square). Half of the valence offsets were within 0.38 eV, but 19 missed by over 1 eV, and the worst by 3.9 eV. Sorted afterwards, those with a face that is said to be made neutral by a partly filled plane, or with a warning of a field, did no better than predicting no change, and those with a gap of over 6 eV were about 1.2 eV off. The work and the dipole are unchecked. About a fifth of the library was added after this comparison: most of its magnets, ordered alloys and semimetals, every crystal of over 24 atoms, and those with Pr, Nd or a noble gas.", "properties": {"valence offset": {"bar": "missed, with a mean error in a change of 0.92 eV, against a bar of 0.35 and 1.76 for predicting no change", "least_change_taken_as_resolved": "0.95 eV"}, "conduction offset": {"bar": "missed, with a mean error in a change of 0.70 eV, against a bar of 0.35 and 1.42 for predicting no change", "least_change_taken_as_resolved": "0.95 eV"}}}, "known_limit": "Our DFT code often warns that a k-mesh, which is shifted off Γ, lacks the crystal's symmetry. For 107 bulk crystals with that warning, the HSE06 gaps were within 0.1 eV of VASP's. Its effect on the slabs is untested.", "warnings": ["Nothing tests how far the two crystals would react in time, or whether this interface could be grown. Other faces, endings or oxygen contents can give very different values."], "substrate": {"formula": "Y2Si2O7", "space_group": "C2/m", "lattice_lengths_A": [6.876, 8.965, 4.718], "face": "(110)", "cells_in_the_ending": 1, "outer_planes_before_relaxing": "O₂, Y at 0.4 Å, Si at 0.9 Å, O at 1.6 Å", "on_the_relaxed_bare_face": "each element's outermost atom lies at a depth of 0.0 Å for O, 0.6 Å for Y and 0.9 Å for Si", "hse06_gap_eV": 6.62, "r2scan_rvv10_gap_without_spin_orbit_coupling_eV": 5.37, "spin_orbit_coupling_included": true, "bare_ionisation_energy_eV": 7.84, "bare_electron_affinity_eV": 1.22}, "film": {"formula": "ThO2", "space_group": "Fm-3m", "lattice_lengths_A": [5.59, 5.59, 5.59], "face": "(111)", "cells_in_the_ending": 1, "outer_planes_before_relaxing": "O, Th at 0.8 Å, O at 1.6 Å", "on_the_relaxed_bare_face": "each element's outermost atom lies at a depth of 0.0 Å for O and 0.8 Å for Th", "note": "The lattice lengths are the unstrained crystal's, and the bare levels the strained film's.", "hse06_gap_eV": 6.03, "r2scan_rvv10_gap_without_spin_orbit_coupling_eV": 4.88, "spin_orbit_coupling_included": true, "bare_ionisation_energy_eV": 7.01, "bare_electron_affinity_eV": 0.98}, "fit": "6 cells of ThO₂(111) on 3 of Y₂Si₂O₇(110), with [10-1] along [1-1-2], in 79.3 Å² and 240 atoms; the film is strained by −0.6% and −1.6% in the plane and +1.4% along its normal", "values": {"valence_offset_eV": 0.77, "conduction_offset_eV": 0.19, "work_of_separation_J_per_m2": 1.28, "shortest_distance_across_A": 2.21, "interface_dipole_eV": -0.05, "alignment": "staggered (type II), with the lower conduction edge in Y₂Si₂O₇ and the higher valence edge in ThO₂"}, "standard_errors": {}, "definitions": {"valence_offset_eV": "The film's valence edge less the substrate's.", "conduction_offset_eV": "The film's conduction edge less the substrate's.", "work_of_separation_J_per_m2": "The energy to part the interface into two relaxed slabs, with the film still strained.", "shortest_distance_across_A": "The shortest distance between an atom of the substrate and one of the film.", "interface_dipole_eV": "How far joining raises the film's levels against the substrate's, from where a common vacuum level puts them."}, "search": ["the learned potential PET-MAD, with D3's dispersion, relaxed 32 placings, and has a work of separation of 1.21 J/m² for this one", "Y₂Si₂O₇ ends, before relaxing and in one cell of its face, in O₂, Y at 0.4 Å, Si at 0.9 Å, O at 1.6 Å", "ThO₂ ends, before relaxing and in one cell of its face, in O, Th at 0.8 Å, O at 1.6 Å"], "other_endings": [], "bonding": "shortest distance across 2.21 Å (O–Y, the film's atom first); contacts within 1.17 times their covalent radii and 0.7 Å of both atoms' shortest: O–Y 3.8 per nm² at 2.21–2.27 Å, Th–O 6.3 per nm² at 2.48–2.85 Å", "structure": {"cell_A": [[-5.417, 5.606, 0.0], [-8.736, -5.606, 0.0], [0.0, 0.0, 53.76]], "symbols": "O O Y Si O O O Si Y O O O O Y Si O O O Si Y O O O O Y Si O O O Si Y O O O O Y Si O O O Si Y O O O O Y Si O O O Si Y O O O O Y Si O O O Si Y O O O O Y Si O O O Si Y O O O O Y Si O O O Si Y O O O O Y Si O O O Si Y O O O O Y Si O O O Si Y O O O O Y Si O O O Si Y O O O O Y Si O O O Si Y O O O Th O O Th O O Th O O Th O O Th O O Th O O Th O O Th O O Th O O Th O O Th O O Th O O Th O O Th O O Th O O Th O O Th O O Th O O Th O O Th O O Th O O Th O O Th O O Th O O Th O O Th O O Th O O Th O O Th O O Th O O Th O O Th O O Th O O Th O O Th O O Th O", "substrate_atoms": 132, "positions_from_the_learned_potential_A": [[-6.6, 0.4, 7.13], [-9.83, 2.73, 6.87], [-2.88, -1.48, 7.48], [-5.94, 1.7, 7.81], [-7.07, 2.68, 8.54], [-4.98, 1.18, 9.07], [-3.58, -1.08, 9.48], [-9.17, 0.11, 10.19], [-7.54, 3.09, 10.68], [-0.98, -0.57, 10.98], [-8.26, 1.02, 11.19], [-6.1, 2.36, 12.33], [-3.27, -1.59, 12.36], [-6.82, 0.29, 12.76], [-5.17, 3.36, 13.24], [-6.1, 4.51, 13.94], [-9.17, 2.48, 14.41], [-7.54, 0.45, 14.88], [-8.46, 1.6, 15.58], [-6.82, 4.67, 16.06], [-4.94, 0.94, 16.46], [-7.54, 2.6, 16.49], [-5.4, 3.93, 17.72], [-2.57, -0.03, 17.75], [-6.12, 1.85, 18.15], [-3.77, -0.68, 18.62], [-9.41, 0.46, 19.33], [-3.06, -1.56, 19.79], [-6.84, 2.02, 20.26], [-7.76, 3.16, 20.97], [-5.42, 0.63, 21.44], [-8.96, 2.51, 21.84], [-6.84, 4.16, 21.87], [-3.96, -0.13, 23.07], [-6.54, 1.52, 23.23], [-5.4, 3.41, 23.57], [-7.82, 0.85, 23.97], [-8.69, 2.02, 24.72], [-2.28, -0.12, 25.1], [-5.95, 3.65, 25.85], [-1.55, -0.79, 26.42], [-9.48, 2.48, 26.78], [-2.76, -1.43, 27.3], [-5.75, 0.47, 26.99], [-1.88, 0.4, 7.13], [-5.11, 2.73, 6.87], [-12.32, -1.48, 7.48], [-9.95, -3.9, 7.81], [-11.09, -2.92, 8.54], [-9.0, -4.42, 9.07], [-13.01, -1.08, 9.48], [-4.45, 0.11, 10.19], [-11.56, -2.51, 10.68], [-10.41, -0.57, 10.98], [-3.54, 1.02, 11.19], [-10.11, -3.24, 12.33], [-3.97, 4.02, 12.36], [-2.1, 0.29, 12.76], [-9.19, -2.24, 13.24], [-10.11, -1.1, 13.94], [-4.46, 2.48, 14.41], [-2.82, 0.45, 14.88], [-3.74, 1.6, 15.58], [-10.83, -0.93, 16.06], [-8.96, -4.66, 16.46], [-2.82, 2.6, 16.49], [-9.41, -1.68, 17.72], [-12.01, -0.03, 17.75], [-10.13, -3.76, 18.15], [-13.21, -0.68, 18.62], [-4.7, 0.46, 19.33], [-12.49, -1.56, 19.79], [-2.12, 2.02, 20.26], [-11.78, -2.44, 20.97], [-0.7, 0.63, 21.44], [-4.24, 2.51, 21.84], [-10.85, -1.45, 21.87], [-13.46, -0.12, 23.16], [-1.83, 1.56, 23.14], [-9.36, -2.13, 23.45], [-3.0, 0.83, 23.97], [-3.88, 2.0, 24.72], [-12.1, -0.16, 25.39], [-9.84, -1.49, 25.46], [-10.94, -0.74, 26.39], [-4.51, 2.22, 26.78], [-11.38, -2.08, 27.28], [-0.75, 0.36, 27.23], [-11.32, 0.4, 7.13], [-9.13, -2.88, 6.87], [-7.6, -1.48, 7.48], [-10.65, 1.7, 7.81], [-6.37, -2.92, 8.54], [-9.7, 1.18, 9.07], [-8.29, -1.08, 9.48], [-13.89, 0.11, 10.19], [-6.84, -2.51, 10.68], [-5.69, -0.57, 10.98], [-7.56, -4.59, 11.19], [-5.4, -3.24, 12.33], [-7.99, -1.59, 12.36], [-11.53, 0.29, 12.76], [-4.47, -2.24, 13.24], [-5.4, -1.1, 13.94], [-8.48, -3.13, 14.41], [-12.25, 0.45, 14.88], [-7.76, -4.01, 15.58], [-6.12, -0.93, 16.06], [-9.66, 0.94, 16.46], [-6.84, -3.01, 16.49], [-4.7, -1.68, 17.72], [-7.29, -0.03, 17.75], [-10.83, 1.85, 18.15], [-8.49, -0.68, 18.62], [-8.72, -5.14, 19.33], [-7.78, -1.56, 19.79], [-6.14, -3.59, 20.26], [-7.06, -2.44, 20.97], [-10.13, 0.63, 21.44], [-8.26, -3.1, 21.84], [-6.14, -1.45, 21.87], [-8.67, -0.06, 22.92], [-11.29, 1.44, 23.33], [-4.73, -2.2, 23.5], [-12.57, 0.83, 24.14], [-8.06, -3.58, 24.78], [-7.31, -0.28, 25.02], [-5.33, -1.82, 25.62], [-6.43, -0.79, 26.29], [-9.0, -3.12, 26.76], [-7.36, -1.7, 27.28], [-10.31, 0.48, 27.26], [-10.02, 1.12, 46.89], [-5.14, -2.31, 46.13], [-8.38, 2.68, 45.27], [-5.14, -2.32, 43.75], [-8.38, 2.67, 42.92], [-10.02, 1.11, 42.08], [-8.38, 2.66, 40.46], [-10.02, 1.11, 39.64], [-5.14, -2.31, 38.81], [-10.02, 1.1, 37.19], [-5.14, -2.32, 36.37], [-8.38, 2.67, 35.54], [-5.14, -2.34, 33.93], [-8.39, 2.66, 33.1], [-10.05, 1.08, 32.28], [-8.45, 2.69, 30.75], [-10.06, 1.03, 29.9], [-4.93, -2.47, 28.79], [-6.21, 2.06, 46.89], [-6.74, 4.23, 46.13], [-4.57, 3.61, 45.27], [-6.74, 4.22, 43.75], [-4.57, 3.6, 42.92], [-6.21, 2.05, 42.08], [-4.56, 3.6, 40.46], [-6.21, 2.04, 39.64], [-6.74, 4.23, 38.81], [-6.21, 2.04, 37.19], [-6.74, 4.22, 36.37], [-4.57, 3.6, 35.54], [-6.73, 4.21, 33.91], [-4.55, 3.6, 33.1], [-6.24, 1.96, 32.28], [-4.55, 3.47, 30.82], [-6.24, 1.97, 29.98], [-6.62, 4.11, 29.37], [-11.13, -2.62, 46.89], [-11.66, -0.44, 46.13], [-9.49, -1.06, 45.27], [-11.66, -0.45, 43.75], [-9.49, -1.07, 42.92], [-11.13, -2.63, 42.08], [-9.49, -1.08, 40.46], [-11.13, -2.63, 39.64], [-11.66, -0.45, 38.81], [-11.13, -2.63, 37.19], [-11.66, -0.45, 36.37], [-9.49, -1.07, 35.54], [-11.68, -0.45, 33.92], [-9.46, -1.08, 33.1], [-11.09, -2.63, 32.3], [-9.43, -1.13, 30.69], [-11.18, -2.59, 29.89], [-11.8, -0.43, 29.42], [-7.31, -1.68, 46.89], [-7.85, 0.5, 46.13], [-5.67, -0.12, 45.27], [-7.85, 0.49, 43.75], [-5.67, -0.13, 42.92], [-7.31, -1.69, 42.08], [-5.67, -0.14, 40.46], [-7.31, -1.69, 39.64], [-7.85, 0.49, 38.81], [-7.31, -1.7, 37.19], [-7.85, 0.49, 36.37], [-5.67, -0.13, 35.54], [-7.85, 0.49, 33.95], [-5.65, -0.18, 33.09], [-7.3, -1.64, 32.28], [-5.57, -0.24, 30.61], [-7.29, -1.65, 29.74], [-7.89, 0.57, 29.17], [-3.5, -0.75, 46.89], [-4.03, 1.43, 46.13], [-1.86, 0.81, 45.27], [-4.03, 1.42, 43.75], [-1.86, 0.8, 42.92], [-3.5, -0.76, 42.08], [-1.86, 0.79, 40.46], [-3.5, -0.76, 39.64], [-4.03, 1.42, 38.81], [-3.5, -0.76, 37.19], [-4.03, 1.42, 36.37], [-1.86, 0.8, 35.54], [-4.03, 1.42, 33.93], [-1.87, 0.79, 33.07], [-3.49, -0.75, 32.27], [-1.93, 0.81, 30.64], [-3.42, -0.84, 29.72], [-4.05, 1.56, 28.88], [-13.84, 0.19, 46.89], [-8.95, -3.24, 46.13], [-6.78, -3.86, 45.27], [-8.95, -3.25, 43.75], [-6.78, -3.87, 42.92], [-13.84, 0.18, 42.08], [-6.78, -3.88, 40.46], [-13.84, 0.17, 39.64], [-8.95, -3.25, 38.81], [-13.83, 0.17, 37.19], [-8.95, -3.25, 36.37], [-6.78, -3.87, 35.54], [-8.94, -3.27, 33.93], [-6.8, -3.86, 33.07], [-8.44, -5.41, 32.21], [-6.79, -3.73, 30.68], [-8.48, -5.43, 29.85], [-8.97, -3.2, 28.97]], "relaxed_positions_A": [[-6.6, 0.4, 7.13], [-9.83, 2.73, 6.87], [-2.88, -1.48, 7.48], [-5.94, 1.7, 7.81], [-7.07, 2.68, 8.54], [-4.98, 1.18, 9.07], [-3.58, -1.08, 9.48], [-9.17, 0.11, 10.19], [-7.54, 3.09, 10.68], [-0.98, -0.57, 10.98], [-8.26, 1.02, 11.19], [-6.1, 2.36, 12.33], [-3.27, -1.59, 12.36], [-6.82, 0.29, 12.76], [-5.17, 3.36, 13.24], [-6.1, 4.51, 13.94], [-9.17, 2.48, 14.41], [-7.54, 0.45, 14.88], [-8.46, 1.6, 15.58], [-6.82, 4.67, 16.06], [-4.94, 0.94, 16.46], [-7.54, 2.6, 16.49], [-5.4, 3.93, 17.72], [-2.57, -0.03, 17.75], [-6.12, 1.85, 18.15], [-3.77, -0.68, 18.62], [-9.41, 0.46, 19.33], [-3.06, -1.56, 19.79], [-6.84, 2.02, 20.26], [-7.76, 3.16, 20.97], [-5.42, 0.63, 21.44], [-8.96, 2.51, 21.84], [-6.84, 4.16, 21.87], [-3.95, -0.13, 23.04], [-6.54, 1.52, 23.22], [-5.4, 3.41, 23.59], [-7.82, 0.86, 23.96], [-8.69, 2.02, 24.71], [-2.23, -0.16, 25.03], [-5.95, 3.62, 25.87], [-1.55, -0.8, 26.4], [-9.48, 2.49, 26.78], [-2.81, -1.39, 27.25], [-5.79, 0.48, 27.01], [-1.88, 0.4, 7.13], [-5.11, 2.73, 6.87], [-12.32, -1.48, 7.48], [-9.95, -3.9, 7.81], [-11.09, -2.92, 8.54], [-9.0, -4.42, 9.07], [-13.01, -1.08, 9.48], [-4.45, 0.11, 10.19], [-11.56, -2.51, 10.68], [-10.41, -0.57, 10.98], [-3.54, 1.02, 11.19], [-10.11, -3.24, 12.33], [-3.97, 4.02, 12.36], [-2.1, 0.29, 12.76], [-9.19, -2.24, 13.24], [-10.11, -1.1, 13.94], [-4.46, 2.48, 14.41], [-2.82, 0.45, 14.88], [-3.74, 1.6, 15.58], [-10.83, -0.93, 16.06], [-8.96, -4.66, 16.46], [-2.82, 2.6, 16.49], [-9.41, -1.68, 17.72], [-12.01, -0.03, 17.75], [-10.13, -3.76, 18.15], [-13.21, -0.68, 18.62], [-4.7, 0.46, 19.33], [-12.49, -1.56, 19.79], [-2.12, 2.02, 20.26], [-11.78, -2.44, 20.97], [-0.7, 0.63, 21.44], [-4.24, 2.51, 21.84], [-10.85, -1.45, 21.87], [-13.46, -0.12, 23.13], [-1.83, 1.57, 23.12], [-9.35, -2.13, 23.46], [-2.99, 0.82, 23.95], [-3.87, 1.97, 24.71], [-12.12, -0.2, 25.36], [-9.83, -1.48, 25.46], [-10.95, -0.74, 26.38], [-4.49, 2.18, 26.78], [-11.38, -2.09, 27.26], [-0.75, 0.36, 27.19], [-11.32, 0.4, 7.13], [-9.13, -2.88, 6.87], [-7.6, -1.48, 7.48], [-10.65, 1.7, 7.81], [-6.37, -2.92, 8.54], [-9.7, 1.18, 9.07], [-8.29, -1.08, 9.48], [-13.89, 0.11, 10.19], [-6.84, -2.51, 10.68], [-5.69, -0.57, 10.98], [-7.56, -4.59, 11.19], [-5.4, -3.24, 12.33], [-7.99, -1.59, 12.36], [-11.53, 0.29, 12.76], [-4.47, -2.24, 13.24], [-5.4, -1.1, 13.94], [-8.48, -3.13, 14.41], [-12.25, 0.45, 14.88], [-7.76, -4.01, 15.58], [-6.12, -0.93, 16.06], [-9.66, 0.94, 16.46], [-6.84, -3.01, 16.49], [-4.7, -1.68, 17.72], [-7.29, -0.03, 17.75], [-10.83, 1.85, 18.15], [-8.49, -0.68, 18.62], [-8.72, -5.14, 19.33], [-7.78, -1.56, 19.79], [-6.14, -3.59, 20.26], [-7.06, -2.44, 20.97], [-10.13, 0.63, 21.44], [-8.26, -3.1, 21.84], [-6.14, -1.45, 21.87], [-8.67, -0.05, 22.91], [-11.29, 1.43, 23.32], [-4.73, -2.2, 23.51], [-12.57, 0.82, 24.13], [-8.05, -3.58, 24.77], [-7.31, -0.29, 25.0], [-5.33, -1.81, 25.62], [-6.45, -0.79, 26.29], [-9.01, -3.12, 26.76], [-7.37, -1.71, 27.28], [-10.34, 0.49, 27.22], [-10.03, 1.11, 46.89], [-5.15, -2.31, 46.13], [-8.4, 2.67, 45.27], [-5.15, -2.33, 43.76], [-8.39, 2.66, 42.92], [-10.04, 1.1, 42.08], [-8.39, 2.65, 40.47], [-10.03, 1.1, 39.64], [-5.15, -2.32, 38.81], [-10.03, 1.1, 37.19], [-5.15, -2.33, 36.37], [-8.4, 2.66, 35.54], [-5.15, -2.34, 33.93], [-8.41, 2.66, 33.11], [-10.06, 1.08, 32.28], [-8.44, 2.69, 30.73], [-10.08, 1.03, 29.9], [-4.93, -2.48, 28.78], [-6.22, 2.05, 46.89], [-6.75, 4.23, 46.13], [-4.58, 3.61, 45.27], [-6.75, 4.21, 43.76], [-4.58, 3.59, 42.92], [-6.22, 2.04, 42.08], [-4.58, 3.59, 40.47], [-6.22, 2.03, 39.64], [-6.75, 4.22, 38.81], [-6.22, 2.03, 37.19], [-6.75, 4.21, 36.37], [-4.58, 3.6, 35.54], [-6.74, 4.2, 33.92], [-4.57, 3.59, 33.11], [-6.25, 1.97, 32.28], [-4.56, 3.48, 30.79], [-6.25, 1.97, 29.97], [-6.62, 4.09, 29.28], [-11.14, -2.62, 46.89], [-11.68, -0.44, 46.13], [-9.5, -1.07, 45.27], [-11.68, -0.46, 43.76], [-9.5, -1.08, 42.92], [-11.14, -2.63, 42.08], [-9.5, -1.08, 40.47], [-11.14, -2.64, 39.64], [-11.68, -0.45, 38.81], [-11.14, -2.64, 37.19], [-11.68, -0.46, 36.37], [-9.5, -1.08, 35.54], [-11.69, -0.46, 33.92], [-9.48, -1.09, 33.11], [-11.11, -2.64, 32.3], [-9.46, -1.13, 30.68], [-11.18, -2.59, 29.88], [-11.79, -0.44, 29.37], [-7.33, -1.69, 46.89], [-7.86, 0.49, 46.13], [-5.69, -0.13, 45.27], [-7.86, 0.48, 43.76], [-5.69, -0.14, 42.92], [-7.33, -1.7, 42.08], [-5.68, -0.15, 40.47], [-7.33, -1.7, 39.64], [-7.86, 0.48, 38.81], [-7.33, -1.71, 37.19], [-7.86, 0.48, 36.37], [-5.69, -0.14, 35.54], [-7.86, 0.48, 33.94], [-5.67, -0.18, 33.1], [-7.31, -1.66, 32.29], [-5.59, -0.24, 30.58], [-7.31, -1.66, 29.75], [-7.91, 0.56, 29.16], [-3.51, -0.75, 46.89], [-4.05, 1.42, 46.13], [-1.87, 0.8, 45.27], [-4.05, 1.41, 43.76], [-1.87, 0.79, 42.92], [-3.51, -0.76, 42.08], [-1.87, 0.78, 40.47], [-3.51, -0.77, 39.64], [-4.05, 1.42, 38.81], [-3.51, -0.77, 37.19], [-4.05, 1.41, 36.37], [-1.87, 0.79, 35.54], [-4.04, 1.41, 33.93], [-1.88, 0.78, 33.09], [-3.5, -0.76, 32.27], [-1.92, 0.79, 30.62], [-3.43, -0.83, 29.73], [-4.03, 1.54, 28.88], [-13.85, 0.18, 46.89], [-8.97, -3.25, 46.13], [-6.8, -3.87, 45.27], [-8.97, -3.26, 43.76], [-6.79, -3.88, 42.92], [-13.85, 0.17, 42.08], [-6.79, -3.89, 40.47], [-13.85, 0.17, 39.64], [-8.97, -3.26, 38.81], [-13.85, 0.16, 37.19], [-8.97, -3.26, 36.37], [-6.79, -3.88, 35.54], [-8.95, -3.27, 33.93], [-6.81, -3.87, 33.08], [-8.45, -5.43, 32.23], [-6.8, -3.76, 30.66], [-8.48, -5.45, 29.85], [-8.97, -3.21, 28.97]], "largest_force_eV_per_A": 0.035}, "run_times": ["structure search with the learned potential PET-MAD and D3 (240 atoms): 533 s on 16 vCPUs (Intel Xeon).", "r²SCAN+rVV10 potentials and edges of a bulk crystal in our DFT code, 2 runs (3 to 11 atoms): 4 to 6 s each on 16 vCPUs (AMD EPYC).", "HSE06 band edges of a bulk crystal in our DFT code, 2 runs (3 to 11 atoms): 6 to 8 s each on 16 vCPUs (AMD EPYC).", "r²SCAN+rVV10 relaxation of a slab in our DFT code, 3 runs (108 to 240 atoms): 70 to 1,016 s each on 16 vCPUs (AMD EPYC, Intel Xeon).", "r²SCAN+rVV10 single point of a slab in our DFT code, 3 runs (108 to 240 atoms): 23 to 359 s each on 16 vCPUs (AMD EPYC, Intel Xeon)."]}